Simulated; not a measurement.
{"material": "P6₃/mmc Ta₂GaC(0001) on Pna2₁ MgGeN₂(010)", "family": "metals on semiconductors and insulators", "design": {"substrate": "MgGeN2", "film": "Ta2GaC", "fit": 1}, "method": "One abrupt interface between two stoichiometric slabs in vacuum, at 0 K, with the film strained to the substrate. Indices are on the axes of each space group's standard setting. Each crystal was relaxed beforehand in r²SCAN+rVV10 in VASP. The learned potential PET-MAD ranked its faces and endings, and with D3 chose the arrangement, and but for magnetic metals and some other magnets set the film's thinning and inner displacements and each slab's far face, which DFT holds as they are. r²SCAN+rVV10 in our DFT code (PAW, 480 eV, dipole correction) relaxed up to 6 Å on each side of the interface, and the same atoms of each slab alone, for up to three pairs of endings. The values are those of the pair with the highest work of separation less the cost of its two cuts, which is the potential's less what the bare slabs gain in DFT. Band edges are those of the unstrained bulk crystals in HSE06, plus any spin–orbit shift from r²SCAN in VASP, lined up by the atoms' potentials in each slab's middle, and followed to the interface along any field there.", "check_against_measurements": {"summary": "The barriers were compared with published measurements on 249 pairs, whatever face was measured and with a pair's two barriers related by its measured gap, and were 0.45 eV off for electrons and 0.53 for holes (root mean square), with the largest misses on wide gaps. Their differences between two substrates under one metal beat predicting none, though for electrons only narrowly without the gaps of over 5 eV, but those between two metals on one substrate didn't: they were 0.44 eV off against 0.38, though 70% of those measured at 0.2 eV or more had the right sign. The works were compared with those of 62 pairs, mostly from liquid drops on ceramics or glass and then raised by 28% (the median by which the solid metals' calculated surface energies exceed their liquids' measured surface tensions), and were 0.76 J/m² too high on average, most of all on nitrides, SiC and diamond, and their differences were worse than predicting none (1.04 against 0.54 J/m²). The dipole is unchecked. Where two metals' barriers were calculated to differ by 0.65 eV or more, the measured difference was typically a third of that, so a ranking of metals is the calculation's, and may not hold in real contacts. The 25 electron barriers that were calculated at 0.6 eV or less, with 1.5 eV or more for holes, were 0.5 eV too low on average. About a fifth of the library was added after this comparison: most of its magnets, ordered alloys and semimetals, every crystal of over 24 atoms, and those with Pr, Nd or a noble gas. Eleven electron barriers with those metals, seven of them Cr's, were then 0.77 eV off, or 0.43 without Cr on BN, which was 2.2 eV too low. Three more were stopped unfinished.", "properties": {"electron barrier": {"bar": "missed, with an error in a change of substrate of 0.63 eV, against a bar of 0.40 and 1.31 for predicting no change", "least_change_taken_as_resolved": "0.65 eV"}, "hole barrier": {"bar": "missed, with an error in a change of substrate of 0.80 eV, against a bar of 0.40 and 1.71 for predicting no change", "least_change_taken_as_resolved": "0.8 eV"}}, "failed": {"a barrier's change between two metals on one substrate": "an error of 0.44 eV, against a bar of 0.40 and 0.38 for predicting no change", "work of separation": "an error in a change of 1.04 J/m², against a bar of 0.45 and 0.54 for predicting no change"}}, "known_limit": "Against measurements of liquid metals on crystals with a gap, this method's works of separation did worse than predicting no change. They are those of ideal, clean faces, and can be many times the measured ones, above all on diamond, SiC and nitrides.", "warnings": ["Nothing tests how far the two crystals would react in time, or whether this interface could be grown. Other faces, endings or oxygen contents can give very different values."], "caution": "Some of these results are doubtful; see the notes after them.", "substrate": {"formula": "MgGeN2", "space_group": "Pna2_1", "lattice_lengths_A": [5.491, 6.593, 5.162], "face": "(010)", "cells_in_the_ending": 1, "outer_planes_before_relaxing": "MgGeN₂, MgGeN₂ at 1.8 Å", "on_the_relaxed_bare_face": "each element's outermost atom lies at a depth of 0.0 Å for N, 0.1 Å for Mg and 0.4 Å for Ge", "hse06_gap_eV": 4.17, "r2scan_rvv10_gap_without_spin_orbit_coupling_eV": 3.33, "spin_orbit_coupling_included": true, "bare_ionisation_energy_eV": 6.5, "bare_electron_affinity_eV": 2.33}, "film": {"formula": "Ta2GaC", "space_group": "P6_3/mmc", "lattice_lengths_A": [3.097, 3.097, 13.534], "face": "(0001)", "cells_in_the_ending": 1, "outer_planes_before_relaxing": "Ta, C at 1.2 Å, Ta at 2.5 Å", "on_the_relaxed_bare_face": "each element's outermost atom lies at a depth of 0.0 Å for Ta, 1.2 Å for C and 4.5 Å for Ga", "note": "The lattice lengths are the unstrained crystal's, and the bare levels the strained film's.", "bare_work_function_eV": 5.03}, "fit": "10 cells of Ta₂GaC(0001) on 3 of MgGeN₂(010), with [1-100] along [100], in 85.0 Å² and 224 atoms; the film is strained by +2.4% and +0.0% in the plane and −1.1% along its normal", "values": {"electron_barrier_eV": 1.1, "hole_barrier_eV": 3.07, "work_of_separation_J_per_m2": 3.34, "shortest_distance_across_A": 2.0, "interface_dipole_eV": 1.6}, "standard_errors": {}, "definitions": {"electron_barrier_eV": "The substrate's conduction edge less the Fermi level.", "hole_barrier_eV": "The Fermi level less the substrate's valence edge.", "work_of_separation_J_per_m2": "The energy to part the interface into two relaxed slabs, with the film still strained.", "shortest_distance_across_A": "The shortest distance between an atom of the substrate and one of the film.", "interface_dipole_eV": "How far joining raises the film's levels against the substrate's, from where a common vacuum level puts them."}, "search": ["the learned potential PET-MAD, with D3's dispersion, relaxed 64 placings of 4 pairs of endings, and has a work of separation of 3.48 J/m² for this one", "MgGeN₂ ends, before relaxing and in one cell of its face, in MgGeN₂, MgGeN₂ at 1.8 Å", "Ta₂GaC ends, before relaxing and in one cell of its face, in Ta, C at 1.2 Å, Ta at 2.5 Å"], "other_endings": ["in the same DFT with MgGeN₂ ending in another arrangement of the same planes, which ranks 0.19 J/m² behind: electron barrier 1.06 eV, hole barrier 3.10 eV, dipole +1.60 eV and work of separation 3.05 J/m², with a bare ionisation energy of 6.53 eV for MgGeN₂ and Ta–N nearest across (its joined cell's furthest atom, of N, moved 1.08 Å; less sure, for the start of a reaction or of mixing)", "in the same DFT with MgGeN₂ ending in another arrangement of the same planes and Ta₂GaC ending in Ga, Ta at 2.1 Å, which ranks 0.86 J/m² behind: electron barrier 1.76 eV, hole barrier 2.41 eV, dipole +0.36 eV and work of separation 2.46 J/m², with a bare ionisation energy of 6.53 eV for MgGeN₂, a bare work function of 4.48 eV for Ta₂GaC and Ga–N nearest across (its joined cell's furthest atom, of Ga, moved 0.83 Å)"], "bonding": "shortest distance across 2.00 Å (Ta–N, the film's atom first); contacts within 1.17 times their covalent radii and 0.7 Å of both atoms' shortest: Ta–N 11.8 per nm² at 2.00–2.43 Å, Ta–Ge 4.7 per nm² at 2.47–2.68 Å, Ta–Mg 4.7 per nm² at 2.63–2.98 Å", "structure": {"cell_A": [[0.0, 5.491, 0.0], [-15.485, 0.0, 0.0], [0.0, 0.0, 44.8]], "symbols": "N Mg Ge N N Ge Mg N N Mg Ge N N Ge Mg N N Mg Ge N N Ge Mg N N Mg Ge N N Ge Mg N N Mg Ge N N Ge Mg N N Mg Ge N N Ge Mg N N Mg Ge N N Ge Mg N N Mg Ge N N Ge Mg N N Mg Ge N N Ge Mg N N Mg Ge N N Ge Mg N N Mg Ge N N Ge Mg N N Mg Ge N N Ge Mg N N Mg Ge N N Ge Mg N N Mg Ge N N Ge Mg N N Mg Ge N N Ge Mg N N Mg Ge N N Ge Mg N N Mg Ge N N Ge Mg N N Mg Ge N N Ge Mg N Ga Ta C Ta Ga Ta C Ta Ga Ta C Ta Ga Ta C Ta Ga Ta C Ta Ga Ta C Ta Ga Ta C Ta Ga Ta C Ta Ga Ta C Ta Ga Ta C Ta Ga Ta C Ta Ga Ta C Ta Ga Ta C Ta Ga Ta C Ta Ga Ta C Ta Ga Ta C Ta Ga Ta C Ta Ga Ta C Ta Ga Ta C Ta Ga Ta C Ta", "substrate_atoms": 144, "positions_from_the_learned_potential_A": [[-9.66, 3.07, 6.54], [-5.22, 4.94, 6.69], [-8.0, 3.32, 6.95], [-7.23, 4.95, 6.82], [-7.24, 2.19, 8.19], [-7.79, 0.42, 8.31], [-5.18, 2.27, 8.29], [-9.64, 0.33, 8.43], [-7.06, 5.18, 9.85], [-7.74, 3.22, 9.99], [-5.2, 5.09, 9.97], [-9.85, 3.3, 10.08], [-9.84, 0.55, 11.49], [-5.2, 2.34, 11.61], [-7.74, 0.47, 11.62], [-7.06, 2.42, 11.73], [-9.64, 3.08, 13.14], [-5.16, 5.02, 13.25], [-7.78, 3.15, 13.27], [-7.25, 4.94, 13.38], [-7.25, 2.2, 14.79], [-7.78, 0.4, 14.9], [-5.16, 2.28, 14.92], [-9.64, 0.33, 15.03], [-7.06, 5.16, 16.44], [-7.74, 3.21, 16.54], [-5.2, 5.09, 16.56], [-9.84, 3.3, 16.68], [-9.84, 0.55, 18.08], [-5.2, 2.34, 18.2], [-7.74, 0.47, 18.22], [-7.06, 2.42, 18.32], [-9.64, 3.08, 19.74], [-5.16, 5.02, 19.84], [-7.78, 3.15, 19.86], [-7.25, 4.93, 19.99], [-7.26, 2.19, 21.42], [-7.77, 0.39, 21.5], [-5.16, 2.3, 21.51], [-9.62, 0.34, 21.62], [-7.09, 5.14, 23.08], [-7.63, 3.1, 23.31], [-5.23, 5.15, 23.21], [-9.76, 3.31, 23.23], [-10.3, 0.55, 24.64], [-4.76, 2.58, 24.94], [-8.24, 0.22, 24.66], [-7.74, 1.99, 25.72], [-4.5, 3.07, 6.54], [-0.06, 4.94, 6.69], [-2.83, 3.32, 6.95], [-2.07, 4.95, 6.82], [-2.08, 2.19, 8.19], [-2.63, 0.42, 8.31], [-0.02, 2.27, 8.29], [-4.48, 0.33, 8.43], [-1.9, 5.18, 9.85], [-2.58, 3.22, 9.99], [-0.04, 5.09, 9.97], [-4.68, 3.3, 10.08], [-4.67, 0.55, 11.49], [-0.04, 2.34, 11.61], [-2.58, 0.47, 11.62], [-1.9, 2.42, 11.73], [-4.48, 3.08, 13.14], [-0.0, 5.02, 13.25], [-2.62, 3.15, 13.27], [-2.09, 4.94, 13.38], [-2.09, 2.2, 14.79], [-2.62, 0.4, 14.9], [-0.0, 2.28, 14.92], [-4.48, 0.33, 15.03], [-1.9, 5.16, 16.44], [-2.58, 3.21, 16.54], [-0.04, 5.09, 16.56], [-4.67, 3.3, 16.68], [-4.67, 0.55, 18.08], [-0.04, 2.34, 18.2], [-2.58, 0.47, 18.22], [-1.9, 2.42, 18.32], [-4.48, 3.08, 19.74], [-0.0, 5.02, 19.84], [-2.62, 3.15, 19.86], [-2.1, 4.94, 20.0], [-2.12, 2.21, 21.4], [-2.62, 0.41, 21.51], [-0.04, 2.25, 21.48], [-4.48, 0.36, 21.67], [-1.81, 5.21, 23.06], [-2.53, 3.27, 23.16], [-15.43, 5.09, 23.22], [-4.66, 3.37, 23.21], [-4.67, 0.62, 24.71], [-15.13, 2.29, 24.83], [-2.64, 0.43, 24.71], [-1.5, 2.02, 25.69], [-14.82, 3.07, 6.54], [-10.38, 4.94, 6.69], [-13.16, 3.32, 6.95], [-12.39, 4.95, 6.82], [-12.4, 2.19, 8.19], [-12.95, 0.42, 8.31], [-10.34, 2.27, 8.29], [-14.8, 0.33, 8.43], [-12.22, 5.18, 9.85], [-12.9, 3.22, 9.99], [-10.37, 5.09, 9.97], [-15.01, 3.3, 10.08], [-15.0, 0.55, 11.49], [-10.36, 2.34, 11.61], [-12.9, 0.47, 11.62], [-12.22, 2.42, 11.73], [-14.8, 3.08, 13.14], [-10.32, 5.02, 13.25], [-12.94, 3.15, 13.27], [-12.42, 4.94, 13.38], [-12.42, 2.2, 14.79], [-12.94, 0.4, 14.9], [-10.32, 2.28, 14.92], [-14.8, 0.33, 15.03], [-12.22, 5.16, 16.44], [-12.9, 3.21, 16.54], [-10.36, 5.09, 16.56], [-15.0, 3.3, 16.68], [-15.0, 0.55, 18.08], [-10.36, 2.34, 18.2], [-12.9, 0.47, 18.22], [-12.22, 2.42, 18.32], [-14.8, 3.08, 19.74], [-10.32, 5.02, 19.84], [-12.94, 3.15, 19.86], [-12.42, 4.93, 19.92], [-12.41, 2.18, 21.35], [-12.97, 0.41, 21.39], [-10.3, 2.28, 21.5], [-14.81, 0.32, 21.63], [-12.25, 5.07, 22.83], [-13.0, 3.22, 23.01], [-10.45, 5.03, 23.04], [-15.09, 3.25, 23.24], [-14.65, 0.5, 24.67], [-10.4, 2.48, 24.79], [-12.56, 0.54, 24.56], [-12.3, 2.65, 24.79], [-15.48, 4.95, 38.26], [-1.54, 0.37, 36.16], [-15.48, 1.3, 34.94], [-15.48, 4.96, 33.7], [-1.54, 0.41, 31.57], [-15.46, 4.96, 29.47], [-15.45, 1.29, 28.29], [-1.54, 0.41, 27.16], [-3.09, 4.95, 38.26], [-4.64, 0.37, 36.16], [-3.09, 1.3, 34.94], [-3.09, 4.96, 33.7], [-4.64, 0.41, 31.57], [-3.12, 4.96, 29.43], [-3.12, 1.32, 28.19], [-4.64, 0.34, 26.87], [-1.54, 2.2, 38.26], [-3.09, 3.12, 36.16], [-1.54, 4.04, 34.94], [-1.54, 2.21, 33.7], [-3.09, 3.16, 31.57], [-1.57, 2.22, 29.49], [-1.57, 4.03, 28.31], [-3.0, 3.14, 26.89], [-6.19, 4.95, 38.26], [-7.74, 0.37, 36.16], [-6.19, 1.3, 34.94], [-6.19, 4.96, 33.7], [-7.74, 0.41, 31.57], [-6.14, 4.95, 29.44], [-6.11, 1.34, 28.23], [-7.68, 0.45, 27.21], [-4.64, 2.2, 38.26], [-6.19, 3.12, 36.16], [-4.64, 4.04, 34.94], [-4.64, 2.21, 33.7], [-6.19, 3.16, 31.57], [-4.62, 2.26, 29.4], [-4.63, 4.06, 28.16], [-6.27, 3.12, 26.95], [-9.28, 4.95, 38.26], [-10.83, 0.37, 36.16], [-9.28, 1.3, 34.94], [-9.29, 4.96, 33.7], [-10.83, 0.41, 31.57], [-9.32, 4.94, 29.42], [-9.32, 1.29, 28.22], [-10.77, 0.29, 26.92], [-7.73, 2.2, 38.26], [-9.28, 3.12, 36.16], [-7.74, 4.04, 34.94], [-7.74, 2.21, 33.7], [-9.28, 3.16, 31.57], [-7.73, 2.23, 29.48], [-7.72, 4.03, 28.31], [-9.18, 3.09, 27.0], [-12.38, 4.95, 38.26], [-13.93, 0.37, 36.16], [-12.38, 1.3, 34.94], [-12.38, 4.96, 33.7], [-13.93, 0.41, 31.57], [-12.37, 4.94, 29.39], [-12.38, 1.27, 28.07], [-14.0, 0.3, 26.99], [-10.83, 2.2, 38.26], [-12.38, 3.12, 36.16], [-10.83, 4.04, 34.94], [-10.83, 2.21, 33.7], [-12.38, 3.16, 31.57], [-10.87, 2.22, 29.35], [-10.86, 4.01, 28.13], [-12.41, 3.09, 26.71], [-13.93, 2.2, 38.26], [-15.48, 3.12, 36.16], [-13.93, 4.04, 34.94], [-13.93, 2.21, 33.7], [-15.48, 3.16, 31.57], [-13.86, 2.21, 29.41], [-13.9, 4.01, 28.19], [-0.06, 3.08, 27.16]], "relaxed_positions_A": [[-9.66, 3.07, 6.54], [-5.22, 4.94, 6.69], [-8.0, 3.32, 6.95], [-7.23, 4.95, 6.82], [-7.24, 2.19, 8.19], [-7.79, 0.42, 8.31], [-5.18, 2.27, 8.29], [-9.64, 0.33, 8.43], [-7.06, 5.18, 9.85], [-7.74, 3.22, 9.99], [-5.2, 5.09, 9.97], [-9.85, 3.3, 10.08], [-9.84, 0.55, 11.49], [-5.2, 2.34, 11.61], [-7.74, 0.47, 11.62], [-7.06, 2.42, 11.73], [-9.64, 3.08, 13.14], [-5.16, 5.02, 13.25], [-7.78, 3.15, 13.27], [-7.25, 4.94, 13.38], [-7.25, 2.2, 14.79], [-7.78, 0.4, 14.9], [-5.16, 2.28, 14.92], [-9.64, 0.33, 15.03], [-7.06, 5.16, 16.44], [-7.74, 3.21, 16.54], [-5.2, 5.09, 16.56], [-9.84, 3.3, 16.68], [-9.84, 0.55, 18.08], [-5.2, 2.34, 18.2], [-7.74, 0.47, 18.22], [-7.06, 2.42, 18.32], [-9.64, 3.08, 19.74], [-5.16, 5.02, 19.84], [-7.78, 3.15, 19.86], [-7.25, 4.94, 19.97], [-7.25, 2.2, 21.42], [-7.77, 0.4, 21.49], [-5.15, 2.31, 21.53], [-9.62, 0.35, 21.61], [-7.09, 5.16, 23.06], [-7.64, 3.13, 23.33], [-5.22, 5.16, 23.22], [-9.76, 3.31, 23.25], [-10.29, 0.56, 24.64], [-4.74, 2.6, 24.95], [-8.22, 0.27, 24.65], [-7.74, 1.98, 25.75], [-4.5, 3.07, 6.54], [-0.06, 4.94, 6.69], [-2.83, 3.32, 6.95], [-2.07, 4.95, 6.82], [-2.08, 2.19, 8.19], [-2.63, 0.42, 8.31], [-0.02, 2.27, 8.29], [-4.48, 0.33, 8.43], [-1.9, 5.18, 9.85], [-2.58, 3.22, 9.99], [-0.04, 5.09, 9.97], [-4.68, 3.3, 10.08], [-4.67, 0.55, 11.49], [-0.04, 2.34, 11.61], [-2.58, 0.47, 11.62], [-1.9, 2.42, 11.73], [-4.48, 3.08, 13.14], [-0.0, 5.02, 13.25], [-2.62, 3.15, 13.27], [-2.09, 4.94, 13.38], [-2.09, 2.2, 14.79], [-2.62, 0.4, 14.9], [-0.0, 2.28, 14.92], [-4.48, 0.33, 15.03], [-1.9, 5.16, 16.44], [-2.58, 3.21, 16.54], [-0.04, 5.09, 16.56], [-4.67, 3.3, 16.68], [-4.67, 0.55, 18.08], [-0.04, 2.34, 18.2], [-2.58, 0.47, 18.22], [-1.9, 2.42, 18.32], [-4.48, 3.08, 19.74], [-0.0, 5.02, 19.84], [-2.62, 3.15, 19.86], [-2.1, 4.95, 19.99], [-2.11, 2.21, 21.4], [-2.62, 0.42, 21.51], [-0.04, 2.25, 21.49], [-4.48, 0.37, 21.66], [-1.82, 5.22, 23.05], [-2.53, 3.29, 23.17], [-15.43, 5.1, 23.22], [-4.64, 3.39, 23.21], [-4.67, 0.63, 24.72], [-15.12, 2.32, 24.84], [-2.63, 0.47, 24.72], [-1.5, 1.98, 25.72], [-14.82, 3.07, 6.54], [-10.38, 4.94, 6.69], [-13.16, 3.32, 6.95], [-12.39, 4.95, 6.82], [-12.4, 2.19, 8.19], [-12.95, 0.42, 8.31], [-10.34, 2.27, 8.29], [-14.8, 0.33, 8.43], [-12.22, 5.18, 9.85], [-12.9, 3.22, 9.99], [-10.37, 5.09, 9.97], [-15.01, 3.3, 10.08], [-15.0, 0.55, 11.49], [-10.36, 2.34, 11.61], [-12.9, 0.47, 11.62], [-12.22, 2.42, 11.73], [-14.8, 3.08, 13.14], [-10.32, 5.02, 13.25], [-12.94, 3.15, 13.27], [-12.42, 4.94, 13.38], [-12.42, 2.2, 14.79], [-12.94, 0.4, 14.9], [-10.32, 2.28, 14.92], [-14.8, 0.33, 15.03], [-12.22, 5.16, 16.44], [-12.9, 3.21, 16.54], [-10.36, 5.09, 16.56], [-15.0, 3.3, 16.68], [-15.0, 0.55, 18.08], [-10.36, 2.34, 18.2], [-12.9, 0.47, 18.22], [-12.22, 2.42, 18.32], [-14.8, 3.08, 19.74], [-10.32, 5.02, 19.84], [-12.94, 3.15, 19.86], [-12.42, 4.93, 19.91], [-12.4, 2.17, 21.35], [-12.97, 0.4, 21.4], [-10.3, 2.28, 21.52], [-14.81, 0.33, 21.62], [-12.24, 5.04, 22.83], [-12.99, 3.19, 23.04], [-10.43, 5.03, 23.05], [-15.08, 3.26, 23.22], [-14.63, 0.53, 24.65], [-10.42, 2.49, 24.82], [-12.54, 0.49, 24.57], [-12.32, 2.58, 24.84], [-15.47, 4.88, 38.28], [-1.53, 0.31, 36.17], [-15.47, 1.23, 34.95], [-15.47, 4.89, 33.72], [-1.53, 0.35, 31.58], [-15.44, 4.9, 29.49], [-15.44, 1.25, 28.32], [-1.5, 0.36, 27.18], [-3.08, 4.88, 38.28], [-4.63, 0.31, 36.17], [-3.08, 1.23, 34.95], [-3.08, 4.89, 33.72], [-4.63, 0.35, 31.58], [-3.11, 4.91, 29.45], [-3.11, 1.24, 28.2], [-4.64, 0.27, 26.88], [-1.53, 2.14, 38.28], [-3.08, 3.05, 36.17], [-1.53, 3.98, 34.95], [-1.53, 2.15, 33.72], [-3.08, 3.1, 31.58], [-1.57, 2.16, 29.5], [-1.57, 3.97, 28.33], [-3.01, 3.06, 26.94], [-6.17, 4.88, 38.28], [-7.72, 0.31, 36.17], [-6.17, 1.23, 34.95], [-6.18, 4.89, 33.72], [-7.72, 0.35, 31.58], [-6.14, 4.9, 29.46], [-6.1, 1.27, 28.23], [-7.68, 0.38, 27.22], [-4.63, 2.14, 38.28], [-6.18, 3.05, 36.17], [-4.63, 3.98, 34.95], [-4.63, 2.15, 33.72], [-6.18, 3.1, 31.58], [-4.62, 2.18, 29.41], [-4.62, 4.01, 28.17], [-6.26, 3.06, 26.99], [-9.27, 4.88, 38.28], [-10.82, 0.31, 36.17], [-9.27, 1.23, 34.95], [-9.27, 4.89, 33.72], [-10.82, 0.35, 31.58], [-9.3, 4.89, 29.45], [-9.31, 1.23, 28.23], [-10.74, 0.23, 26.93], [-7.72, 2.14, 38.28], [-9.27, 3.05, 36.17], [-7.72, 3.98, 34.95], [-7.72, 2.15, 33.72], [-9.27, 3.1, 31.58], [-7.73, 2.16, 29.49], [-7.7, 3.97, 28.32], [-9.16, 3.04, 27.03], [-12.37, 4.88, 38.28], [-13.92, 0.31, 36.17], [-12.37, 1.23, 34.95], [-12.37, 4.89, 33.72], [-13.92, 0.35, 31.58], [-12.35, 4.91, 29.39], [-12.37, 1.21, 28.05], [-14.03, 0.26, 26.99], [-10.82, 2.14, 38.28], [-12.37, 3.05, 36.17], [-10.82, 3.98, 34.95], [-10.82, 2.15, 33.72], [-12.37, 3.1, 31.58], [-10.86, 2.16, 29.37], [-10.85, 3.98, 28.13], [-12.41, 3.07, 26.78], [-13.92, 2.14, 38.28], [-15.47, 3.05, 36.17], [-13.92, 3.98, 34.95], [-13.92, 2.15, 33.72], [-15.47, 3.1, 31.58], [-13.86, 2.16, 29.41], [-13.89, 3.99, 28.2], [-0.07, 3.05, 27.17]], "largest_force_eV_per_A": 0.036}, "notes_on_the_results": {"warnings": ["The crystals have begun to react or mix, and the values include that. These atoms have lost at least half of their shortest bonds to their own crystal, and are bonded to the other: 1 N of MgGeN₂ (from Mg to Ta)."]}, "run_times": ["structure search with the learned potential PET-MAD and D3 (224 atoms): 594 s on 16 vCPUs (AMD EPYC).", "r²SCAN+rVV10 potentials and edges of a bulk crystal in our DFT code (16 atoms): 9 s on 16 vCPUs (AMD EPYC).", "HSE06 band edges of a bulk crystal in our DFT code (16 atoms): 14 s on 16 vCPUs (AMD EPYC).", "r²SCAN+rVV10 relaxation of a slab in our DFT code, 7 runs (80 to 224 atoms): 108 to 2,698 s each on 16 vCPUs (AMD EPYC, Intel Xeon).", "r²SCAN+rVV10 single point of a slab in our DFT code, 7 runs (80 to 224 atoms): 52 to 811 s each on 16 vCPUs (AMD EPYC, Intel Xeon)."]}